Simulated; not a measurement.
{"capacitor": "A film of polar (Pca2₁) ZrO₂ (001), 8 cation planes thick, at the polar bulk's lattice, between NiO₂-ended LaNiO₃(001) electrodes", "model": "It's a periodic stack at 0 K, which starts as one domain with abrupt, coherent interfaces, though the search may move their outermost anions. One slab of the electrode joins the film's top to the next image's bottom, which shorts the capacitor. The cell's area is 26.7 Å², each plane has 2 of the film's cations, and the electrodes are strained onto it. Unless a change is named, the film starts stoichiometric, with each face ending in half of a plane of O, one for each outermost cation. Polarisation is counted from the cubic fluorite's, with every O kept between its two planes of cations.", "method": "Plane-wave PAW DFT in VASP 6.6.1 at 520 eV, with 6 irreducible k-points, Gaussian smearing of 0.15 eV and no spin. For each face the learned potential PET-MAD proposed structures, from a basin-hopping search of the registry and the outermost atoms' places, at one orientation of the electrode. Where it found several low ones, they were ranked by three DFT steps each, in a film of 6 cation planes whose middle was held as in the bulk. The whole stack's atoms and its third cell vector were then relaxed in r²SCAN+rVV10, with PET-MAD proposing the steps. Every other method is a single point on that structure. A barrier is the distance from the Fermi level to the film's band edge, extrapolated to its outermost cations along the straight line of the electrostatic potential at its middle's atoms, whose slope is the field. In a polar (001) fluorite that line is fitted with a tail from each face, which falls to 31% a plane, so its field is the one that the middle would have without the faces' distortions. r²SCAN+rVV10's edges are those of a crystal that repeats the film's middle, on a Γ-centred mesh and without spin–orbit coupling. Each other method's edges are those, moved by its difference from r²SCAN+rVV10 in the bulk. r²SCAN+rVV10, PBEsol, LDA and RPBE, whose gaps are too small, are each self-consistent in the whole stack. The values with HSE06's edges keep r²SCAN+rVV10's potential and Fermi level in the stack. Here HSE06 is also self-consistent in the whole stack, electrode included, on a coarser mesh of 2 irreducible k-points. Its difference from r²SCAN+rVV10 on that mesh is added to r²SCAN+rVV10's values on the usual one. A hybrid isn't reliable in metals, so neither HSE06 value is a reference for the other. As a second code, Quantum ESPRESSO 7.5 repeats PBEsol on the same structure and k-points, with PseudoDojo's norm-conserving pseudopotentials at 84 Ry.", "known_errors": "These ideal interfaces miss our marks against measured ones, which are rough, oxidised and full of defects. Our 52 barriers with HSE06's edges are a mean of 0.6 eV (28%) off, counting three that we couldn't calculate as wholly wrong, and their changes between electrodes 0.47 eV (94%), with 71% of signs right. In GaN the Fermi level always came out too near the valence band, by up to 1.2 eV. In our own tests, HSE06 in the whole stack differed from its edges alone by a mean of 0.15 eV, and by up to 0.7 (25%). An electrode twice as thick moved two stacks' barriers by up to 0.07 eV (3%), and Quantum ESPRESSO matched VASP's PBEsol barriers to a mean of 0.01 eV (under 1%). Faces of nearly the same energy can have very different barriers, and the search can miss a lower one. Between HfO₂, Hf₀.₅Zr₀.₅O₂ and ZrO₂ on one electrode, beyond the usual shift between those films, 30% of the barriers differed by over 0.25 eV (14% of their mean), and the worst by 2.5 eV, which can reverse the change on switching. So such a difference may come from the face that was found, and not from the film or electrode.", "numerical_checks": "The relaxation took 4 DFT points, and left a largest force of 0.022 eV/Å. With the faces' tails fitted, r²SCAN+rVV10's voltage across the film, as the top's barrier less the bottom's, is -0.15 V, where a plain line gives -0.40. A single point with spin ended with moments of up to 1.12 µB, on Ni, and an energy 0.467 eV a cell lower. A finer k-mesh moves PBEsol's barriers by up to 0.004 eV (0.1% of its gap), and the voltage across the film from 0.013 to 0.022 V. Spin moves r²SCAN+rVV10's barriers by up to 0.055 eV (1.3% of its gap), and the voltage across the film from -0.149 to -0.075 V (by 50%).", "doubts": ["The electrode is strained by up to 5.7%.", "Some of these results are doubtful; see the notes after them."], "the_film's_bulk": {"lattice": "stress-free", "atoms_in_its_cell": 12, "that_cell's_r²SCAN+rVV10_edges_A": [5.269, 5.059, 5.081], "angles_deg": [90.0, 90.0, 90.0], "gaps_eV": {"r²SCAN+rVV10": 4.39, "PBEsol": 3.83, "LDA": 3.79, "RPBE": 3.93, "TASK": 5.1, "HSE06": 5.53}, "the_polar_phase's_r²SCAN+rVV10_polarisation_across_the_film_uC_per_cm2": 54.3, "its_PBEsol_optical_permittivity": 5.43}, "the_electrodes": {"crystal": "cubic perovskite LaNiO₃", "face": "NiO₂-ended LaNiO₃(001)", "r²SCAN+rVV10_bulk_a_b_c_A": [3.795, 3.795, 3.795], "principal_strains_to_fit_the_film_percent": [-1.8, -5.7], "atomic_planes": 7, "atoms_in_its_first_plane": {"O": 4, "Ni": 2}}, "outcome_polarised_upwards": "It stays polar, with 95% of the bulk's polarisation across its middle.", "barriers_at_the_bottom_and_top_eV": {"HSE06's edges on r²SCAN+rVV10's line-up": {"for_electrons": [4.75, 4.6], "for_holes": [0.8, 0.95]}, "PBEsol": {"for_electrons": [3.72, 3.74], "for_holes": [0.13, 0.12]}, "LDA": {"for_electrons": [3.68, 3.72], "for_holes": [0.14, 0.1]}, "RPBE": {"for_electrons": [3.83, 3.81], "for_holes": [0.12, 0.15]}, "HSE06 in the whole stack": {"for_electrons": [4.92, 4.66], "for_holes": [0.64, 0.9]}, "PBEsol in Quantum ESPRESSO": {"for_electrons": [3.73, 3.73], "for_holes": [0.14, 0.13]}}, "barriers_on_the_coarser_mesh_eV": {"r²SCAN+rVV10": {"for_electrons": [4.4, 4.14], "for_holes": [0.02, 0.28]}, "HSE06": {"for_electrons": [4.98, 4.6], "for_holes": [0.58, 0.95]}}, "notes_on_the_results": {"doubts": ["In this stack, the bottom electrode's plane 1, counted from the film, rearranged, with atoms 0.5 Å (rms) from its crystal's sites.", "In this stack, the top electrode's plane 1, counted from the film, rearranged, with atoms 0.5 Å (rms) from its crystal's sites.", "In this stack, spin moves r²SCAN+rVV10's barriers by up to 0.055 eV (1.3% of its gap), and the voltage across the film from -0.149 to -0.075 V (by 50%).", "In this stack, in r²SCAN+rVV10 a band edge at a face is past the Fermi level, so carriers have spilled into the film. "]}, "run_times": ["search for an interface's structure with the learned potential PET-MAD, 2 runs (60 atoms): 387 to 465 s each on 32 vCPUs (AMD EPYC, Intel Xeon).", "first relaxation of a capacitor with the learned potential PET-MAD, 3 runs (72 to 84 atoms): 11 to 23 s each on 8 vCPUs (AMD EPYC).", "PBEsol single points of a capacitor, and of a crystal that repeats its film's middle, in Quantum ESPRESSO (84 atoms): 1,958 s on 32 vCPUs (AMD EPYC)."]}